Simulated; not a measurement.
{"series": "Thermal ALD on Ti₅Si₃(0001) with Si2H6", "what_changes": "the metal's precursor", "about": "These values are gathered from the members' own records, and the series may have further members that aren't given here. A pair of members is compared in the methods that have both. The methods disagree on it if two put it in opposite orders, each by more than any stated margin, and it's otherwise too close to tell if one is within that margin. Signs are counted likewise. A percentage is null where the mean size is within the margin. Agreement between methods doesn't show that they're right.", "quantities": [{"quantity": "the lowest temperature at which the precursor by itself goes on depositing its metal, or a carbide, nitride, oxide or phosphide of it, in K", "methods_and_checks": ["Our own mean-field simulations of thermal ALD on one face of the film, every 25 °C from 50 to 650 °C, with rate constants from plane-wave DFT: rev-vdW-DF2's structures and vibrations, and each functional's single points. Doses are 10 Pa of the precursor for 2 s and 100 Pa of each co-reactant for 10 s. optB88-vdW is close kin to rev-vdW-DF2, and RPBE has no dispersion, which can give a molecule a false barrier to landing. The model has only the film's own surface and buries free carbon only where a quantity says so, so it can miss the decomposition that ends a real window. It assumes that by-products never return, so that an uphill cycle can run, that a dose of Si or B limits itself, and that just one layer of a compound film can react in a cycle, and mixes freely. It also assumes that H and a co-reactant's own species don't crowd the precursor's, though in DFT's layers they do. Many windows rest on that, so a note gives rev-vdW-DF2's value with shared crowding where it differs. Each cycle has its own list of steps, whose choice can change a carbon-bearing precursor's growth hundreds of times, and decide whether there is any. A full layer can jam, since a step's products need their whole size in it, which can give a false lack of growth. Growth can be very sensitive to those sizes: making one residue 7% smaller cut one cycle's a hundredfold, and giving fragments that differ only in H their own sizes, in place of one, moved some onsets by over 200 K, in several functionals alike. Growth counts as the film's where it's near its composition, the precursor doesn't go on depositing with its residues, and no one foreign solid stays favoured, with over one atom a nm² of its foreign elements on the face, through all the doses (in unlimited growth, the precursor's) of the last cycle, or of most of the last ones where they swing. One usually is after some dose, so a real film may be impure. Growth doesn't count as self-limited where a longer dose of the precursor, or of a co-reactant with Al or Zn, was found to raise the deposit steeply, to several layers. All four functionals put every checked deposition from a halide, a carbonyl or RuO4 too far uphill, by about half of its enthalpy's mean size, so a lack of growth, or etching, may be false even where they agree. This model missed our pass mark against published processes (70% of each outcome right, and temperatures within 50 K, better than guessing their median and 75% in order). So did an earlier version, whose cases guided its changes. It ran at its own doses, on flat faces, and is fitted to no case, but wasn't built blind to any. Growth counted, self-limited or not, at any temperature that the paper tried, unless one foreign solid stayed favoured. The figures are rev-vdW-DF2's. Its new cases are too few for a pass. Of 6 processes that grew the metal, it grew it in 3, but all of those are just old cases with one more dose. In 6 that grew an oxide or a nitride, it grew no metal, but nothing else either. For 7 precursors, its temperatures of decomposition were a mean 219 K from the published ones (42% of the absolute temperature; +162 K with its sign), or 120 K (23%; +40 K) if their carbon can become graphite, against 85 K for guessing their median. Many of the published ones are only upper bounds, and one is disputed. On the old cases, which are no test of the changes, it grew the metal in 19 of the 24 that did (RPBE in 4, and rev-vdW-DF2 in 2 if every adsorbate crowds every other), and wrongly in 3 of the 11 that didn't. It was off by 78 K (16%; +58 K) in 18 lowest reported temperatures of growth, against 47 K for guessing, and by 267 K (50%; +255 K) in 8 of decomposition, or 126 K (24%; +37 K) with graphite, against 86 K. Temperatures outside 50 to 650 °C count as those ends, and without graphite 9 of the 15 precursors didn't decompose below 650 °C. Most of the processes that grew the metal burn the ligands of Ru, Rh or Ir, and none confirms the model's growth from a chloride, or of a silicide or an aluminide. The model also missed our pass mark on published processes for Co, Cu, Ni, Pt, W and four nitrides, with no silicide or aluminide among them. They were listed beforehand, but the model was then changed after runs on closely related cycles, and a few weren't calculated. In rev-vdW-DF2 it grew the metal in 13 of 15 that did (7 if every adsorbate crowds every other, and 4 in RPBE), though two of those were only a Cu precursor's own decomposition. The count stayed at 13 until more of nitrogen's steps were added, which made it 14, but that came after these results had been seen, so the gain is no test. It grew the metal in just 2 of 12 more that had been set aside as poorer tests. It grew a conducting nitride in 2 of 10 that did, and only from 450 °C. Of 28 that gave an oxide, another nitride or nothing, it wrongly grew the conductor in 11 (4 with that crowding), and nothing in 14. With O₂ or O₃ as the only co-reactant, all 12 processes of Co, Cu, Ni and W really gave oxides, but it gave the metal in 7. It was off by a mean 122 K (23% of the absolute temperature; +89 K with its sign) in 11 lowest reported temperatures of growth, most of all on the nitrides, against 79 K for guessing their median. In 11 temperatures of decomposition, many only bounds and none on Cu or Ni, it was off by 264 K (51%; +264 K), or 135 K (26%; +84 K) with graphite, against 66 K. Those figures count as 650 °C the 2 that didn't grow below that, and the 7 that didn't decompose (1 with graphite)."], "members": [{"member": "Ti(C6H6)2", "note": "No temperature can be given in rev-vdW-DF2, r²SCAN+rVV10 and optB88-vdW. With shared crowding, 523 K. Any metal from the precursor by itself grows at this compound face's rates, though it would soon cover the face, so such growth may be false. The precursor's carbon has no sink in the model's main runs, so any that stays shuts the face, and limits the growth by assumption. A lack of deposition by the precursor alone, or a window's upper end, is therefore no sign that it's stable. In the other limit, if its carbon can also become graphite with no barrier, which may be too easy, the precursor alone still stops up to 650 °C in rev-vdW-DF2. Other residues, or fragments that don't reach bare C, can still shut the face, so that is no sign of stability either.", "RPBE": 398.0}, {"member": "Ti(CH3)2Cp2", "note": "No temperature can be given in rev-vdW-DF2, r²SCAN+rVV10, optB88-vdW and RPBE. The precursor's carbon has no sink in the model's main runs, so any that stays shuts the face, and limits the growth by assumption. A lack of deposition by the precursor alone, or a window's upper end, is therefore no sign that it's stable. In the other limit, if its carbon can also become graphite with no barrier, which may be too easy, the precursor alone still stops up to 650 °C in rev-vdW-DF2. Other residues, or fragments that don't reach bare C, can still shut the face, so that is no sign of stability either."}, {"member": "Ti(CH3)Cl3", "note": "With shared crowding, 548 K. Any metal from the precursor by itself grows at this compound face's rates, though it would soon cover the face, so such growth may be false. The precursor's carbon has no sink in the model's main runs, so any that stays shuts the face, and limits the growth by assumption. A lack of deposition by the precursor alone, or a window's upper end, is therefore no sign that it's stable. In the other limit, if its carbon can also become graphite with no barrier, which may be too easy, the precursor alone first goes on depositing at 425 °C in rev-vdW-DF2. Only bare C atoms and chains become graphite, so any other fragments can jam the face, and delay that by over 100 K. TiCl3 leaves as fast as its vapour pressure in the model allows at 200 °C in r²SCAN+rVV10. That rate is an upper bound, and the pressure can be several powers of ten off, so any etching, onset or end of growth there is unsure. Near or below the simulated amounts of C*, DFT's layers rebuild the face or react, so their saturation is unsure, and a real face may go on reacting.", "rev-vdW-DF2": 798.0, "r²SCAN+rVV10": 773.0, "optB88-vdW": 648.0, "RPBE": 598.0}, {"member": "Ti(CH3CH(CH3)O)4", "note": "No temperature can be given in rev-vdW-DF2, r²SCAN+rVV10, optB88-vdW and RPBE. The precursor's carbon has no sink in the model's main runs, so any that stays shuts the face, and limits the growth by assumption. A lack of deposition by the precursor alone, or a window's upper end, is therefore no sign that it's stable. In the other limit, if its carbon can also become graphite with no barrier, which may be too easy, the precursor alone still stops up to 650 °C in rev-vdW-DF2. Other residues, or fragments that don't reach bare C, can still shut the face, so that is no sign of stability either."}, {"member": "Ti(N(CH3)2)2Cl2", "note": "With shared crowding, 598 K. Any metal from the precursor by itself grows at this compound face's rates, though it would soon cover the face, so such growth may be false. The precursor's carbon has no sink in the model's main runs, so any that stays shuts the face, and limits the growth by assumption. A lack of deposition by the precursor alone, or a window's upper end, is therefore no sign that it's stable. In the other limit, if its carbon can also become graphite with no barrier, which may be too easy, the precursor alone first goes on depositing at 300 °C in rev-vdW-DF2. Only bare C atoms and chains become graphite, so any other fragments can jam the face, and delay that by over 100 K.", "rev-vdW-DF2": 573.0, "r²SCAN+rVV10": 623.0, "optB88-vdW": 598.0, "RPBE": 673.0}, {"member": "Ti(N(CH3)2)4", "note": "No temperature can be given in rev-vdW-DF2, r²SCAN+rVV10, optB88-vdW and RPBE. The precursor's carbon has no sink in the model's main runs, so any that stays shuts the face, and limits the growth by assumption. A lack of deposition by the precursor alone, or a window's upper end, is therefore no sign that it's stable. In the other limit, if its carbon can also become graphite with no barrier, which may be too easy, the precursor alone still stops up to 650 °C in rev-vdW-DF2. Other residues, or fragments that don't reach bare C, can still shut the face, so that is no sign of stability either."}, {"member": "TiCl4", "note": "None up to 923 K in rev-vdW-DF2, r²SCAN+rVV10, optB88-vdW and RPBE."}, {"member": "TiCpCl3", "note": "No temperature can be given in rev-vdW-DF2, r²SCAN+rVV10, optB88-vdW and RPBE. The precursor's carbon has no sink in the model's main runs, so any that stays shuts the face, and limits the growth by assumption. A lack of deposition by the precursor alone, or a window's upper end, is therefore no sign that it's stable. In the other limit, if its carbon can also become graphite with no barrier, which may be too easy, the precursor alone still stops up to 650 °C in rev-vdW-DF2. Other residues, or fragments that don't reach bare C, can still shut the face, so that is no sign of stability either."}, {"member": "TiF4", "note": "None up to 923 K in rev-vdW-DF2, r²SCAN+rVV10, optB88-vdW and RPBE. TiF3 leaves as fast as its vapour pressure in the model allows at 375 to 400 °C in r²SCAN+rVV10; 325 to 350 °C in optB88-vdW. That rate is an upper bound, and the pressure can be several powers of ten off, so any etching, onset or end of growth there is unsure."}, {"member": "TiI4", "note": "None up to 923 K in rev-vdW-DF2, r²SCAN+rVV10, optB88-vdW and RPBE."}], "agreement": {"margin": 25.0, "all methods but RPBE": {"on_each_member's_sign": {"agree": 2, "disagree": 0}, "on_each_pair's_order": {"agree": 1, "disagree": 0}}, "all methods": {"on_each_member's_sign": {"agree": 2, "disagree": 0}, "on_each_pair's_order": {"agree": 0, "disagree": 1}}, "r²SCAN+rVV10 against rev-vdW-DF2": {"on_each_member's_sign": {"agree": 2, "disagree": 0}, "on_each_pair's_order": {"agree": 1, "disagree": 0}, "mean_difference": 12.5, "mean_absolute_difference_as_percent_of_the_mean_size": 5.5, "mean_absolute_difference_in_changes_between_members_as_percent_of_their_mean_size": 33.3}, "optB88-vdW against rev-vdW-DF2": {"on_each_member's_sign": {"agree": 2, "disagree": 0}, "on_each_pair's_order": {"agree": 1, "disagree": 0}, "mean_difference": -62.5, "mean_absolute_difference_as_percent_of_the_mean_size": 12.8, "mean_absolute_difference_in_changes_between_members_as_percent_of_their_mean_size": 77.8}, "RPBE against rev-vdW-DF2": {"on_each_member's_sign": {"agree": 2, "disagree": 0}, "on_each_pair's_order": {"agree": 0, "disagree": 1}, "mean_difference": -50.0, "mean_absolute_difference_as_percent_of_the_mean_size": 21.9, "mean_absolute_difference_in_changes_between_members_as_percent_of_their_mean_size": 133.3}}}, {"quantity": "the lowest temperature at which one dose of the precursor by itself leaves a C atom a nm² in broken ligands, in K", "methods_and_checks": ["Our own mean-field simulations of thermal ALD on one face of the film, every 25 °C from 50 to 650 °C, with rate constants from plane-wave DFT: rev-vdW-DF2's structures and vibrations, and each functional's single points. Doses are 10 Pa of the precursor for 2 s and 100 Pa of each co-reactant for 10 s. optB88-vdW is close kin to rev-vdW-DF2, and RPBE has no dispersion, which can give a molecule a false barrier to landing. The model has only the film's own surface and buries free carbon only where a quantity says so, so it can miss the decomposition that ends a real window. It assumes that by-products never return, so that an uphill cycle can run, that a dose of Si or B limits itself, and that just one layer of a compound film can react in a cycle, and mixes freely. It also assumes that H and a co-reactant's own species don't crowd the precursor's, though in DFT's layers they do. Many windows rest on that, so a note gives rev-vdW-DF2's value with shared crowding where it differs. Each cycle has its own list of steps, whose choice can change a carbon-bearing precursor's growth hundreds of times, and decide whether there is any. A full layer can jam, since a step's products need their whole size in it, which can give a false lack of growth. Growth can be very sensitive to those sizes: making one residue 7% smaller cut one cycle's a hundredfold, and giving fragments that differ only in H their own sizes, in place of one, moved some onsets by over 200 K, in several functionals alike. Growth counts as the film's where it's near its composition, the precursor doesn't go on depositing with its residues, and no one foreign solid stays favoured, with over one atom a nm² of its foreign elements on the face, through all the doses (in unlimited growth, the precursor's) of the last cycle, or of most of the last ones where they swing. One usually is after some dose, so a real film may be impure. Growth doesn't count as self-limited where a longer dose of the precursor, or of a co-reactant with Al or Zn, was found to raise the deposit steeply, to several layers. All four functionals put every checked deposition from a halide, a carbonyl or RuO4 too far uphill, by about half of its enthalpy's mean size, so a lack of growth, or etching, may be false even where they agree. This model missed our pass mark against published processes (70% of each outcome right, and temperatures within 50 K, better than guessing their median and 75% in order). So did an earlier version, whose cases guided its changes. It ran at its own doses, on flat faces, and is fitted to no case, but wasn't built blind to any. Growth counted, self-limited or not, at any temperature that the paper tried, unless one foreign solid stayed favoured. The figures are rev-vdW-DF2's. Its new cases are too few for a pass. Of 6 processes that grew the metal, it grew it in 3, but all of those are just old cases with one more dose. In 6 that grew an oxide or a nitride, it grew no metal, but nothing else either. For 7 precursors, its temperatures of decomposition were a mean 219 K from the published ones (42% of the absolute temperature; +162 K with its sign), or 120 K (23%; +40 K) if their carbon can become graphite, against 85 K for guessing their median. Many of the published ones are only upper bounds, and one is disputed. On the old cases, which are no test of the changes, it grew the metal in 19 of the 24 that did (RPBE in 4, and rev-vdW-DF2 in 2 if every adsorbate crowds every other), and wrongly in 3 of the 11 that didn't. It was off by 78 K (16%; +58 K) in 18 lowest reported temperatures of growth, against 47 K for guessing, and by 267 K (50%; +255 K) in 8 of decomposition, or 126 K (24%; +37 K) with graphite, against 86 K. Temperatures outside 50 to 650 °C count as those ends, and without graphite 9 of the 15 precursors didn't decompose below 650 °C. Most of the processes that grew the metal burn the ligands of Ru, Rh or Ir, and none confirms the model's growth from a chloride, or of a silicide or an aluminide. The model also missed our pass mark on published processes for Co, Cu, Ni, Pt, W and four nitrides, with no silicide or aluminide among them. They were listed beforehand, but the model was then changed after runs on closely related cycles, and a few weren't calculated. In rev-vdW-DF2 it grew the metal in 13 of 15 that did (7 if every adsorbate crowds every other, and 4 in RPBE), though two of those were only a Cu precursor's own decomposition. The count stayed at 13 until more of nitrogen's steps were added, which made it 14, but that came after these results had been seen, so the gain is no test. It grew the metal in just 2 of 12 more that had been set aside as poorer tests. It grew a conducting nitride in 2 of 10 that did, and only from 450 °C. Of 28 that gave an oxide, another nitride or nothing, it wrongly grew the conductor in 11 (4 with that crowding), and nothing in 14. With O₂ or O₃ as the only co-reactant, all 12 processes of Co, Cu, Ni and W really gave oxides, but it gave the metal in 7. It was off by a mean 122 K (23% of the absolute temperature; +89 K with its sign) in 11 lowest reported temperatures of growth, most of all on the nitrides, against 79 K for guessing their median. In 11 temperatures of decomposition, many only bounds and none on Cu or Ni, it was off by 264 K (51%; +264 K), or 135 K (26%; +84 K) with graphite, against 66 K. Those figures count as 650 °C the 2 that didn't grow below that, and the 7 that didn't decompose (1 with graphite)."], "members": [{"member": "Ti(C6H6)2", "note": "Perhaps lower in rev-vdW-DF2, r²SCAN+rVV10, optB88-vdW and RPBE. Any metal from the precursor by itself grows at this compound face's rates, though it would soon cover the face, so such growth may be false. The precursor's carbon has no sink in the model's main runs, so any that stays shuts the face, and limits the growth by assumption. A lack of deposition by the precursor alone, or a window's upper end, is therefore no sign that it's stable. In the other limit, if its carbon can also become graphite with no barrier, which may be too easy, the precursor alone still stops up to 650 °C in rev-vdW-DF2. Other residues, or fragments that don't reach bare C, can still shut the face, so that is no sign of stability either.", "rev-vdW-DF2": 323.0, "r²SCAN+rVV10": 323.0, "optB88-vdW": 323.0, "RPBE": 323.0}, {"member": "Ti(CH3)2Cp2", "note": "None up to 923 K in RPBE. Perhaps lower in rev-vdW-DF2, r²SCAN+rVV10 and optB88-vdW. With shared crowding, 348 K. The precursor's carbon has no sink in the model's main runs, so any that stays shuts the face, and limits the growth by assumption. A lack of deposition by the precursor alone, or a window's upper end, is therefore no sign that it's stable. In the other limit, if its carbon can also become graphite with no barrier, which may be too easy, the precursor alone still stops up to 650 °C in rev-vdW-DF2. Other residues, or fragments that don't reach bare C, can still shut the face, so that is no sign of stability either.", "rev-vdW-DF2": 323.0, "r²SCAN+rVV10": 323.0, "optB88-vdW": 323.0}, {"member": "Ti(CH3)Cl3", "note": "Perhaps lower in rev-vdW-DF2, r²SCAN+rVV10, optB88-vdW and RPBE. Any metal from the precursor by itself grows at this compound face's rates, though it would soon cover the face, so such growth may be false. The precursor's carbon has no sink in the model's main runs, so any that stays shuts the face, and limits the growth by assumption. A lack of deposition by the precursor alone, or a window's upper end, is therefore no sign that it's stable. In the other limit, if its carbon can also become graphite with no barrier, which may be too easy, the precursor alone first goes on depositing at 425 °C in rev-vdW-DF2. Only bare C atoms and chains become graphite, so any other fragments can jam the face, and delay that by over 100 K. TiCl3 leaves as fast as its vapour pressure in the model allows at 200 °C in r²SCAN+rVV10. That rate is an upper bound, and the pressure can be several powers of ten off, so any etching, onset or end of growth there is unsure. Near or below the simulated amounts of C*, DFT's layers rebuild the face or react, so their saturation is unsure, and a real face may go on reacting.", "rev-vdW-DF2": 323.0, "r²SCAN+rVV10": 323.0, "optB88-vdW": 323.0, "RPBE": 323.0}, {"member": "Ti(CH3CH(CH3)O)4", "note": "None up to 923 K in RPBE. Perhaps lower in rev-vdW-DF2, r²SCAN+rVV10 and optB88-vdW. The precursor's carbon has no sink in the model's main runs, so any that stays shuts the face, and limits the growth by assumption. A lack of deposition by the precursor alone, or a window's upper end, is therefore no sign that it's stable. In the other limit, if its carbon can also become graphite with no barrier, which may be too easy, the precursor alone still stops up to 650 °C in rev-vdW-DF2. Other residues, or fragments that don't reach bare C, can still shut the face, so that is no sign of stability either.", "rev-vdW-DF2": 323.0, "r²SCAN+rVV10": 323.0, "optB88-vdW": 323.0}, {"member": "Ti(N(CH3)2)2Cl2", "note": "Perhaps lower in rev-vdW-DF2, r²SCAN+rVV10, optB88-vdW and RPBE. Any metal from the precursor by itself grows at this compound face's rates, though it would soon cover the face, so such growth may be false. The precursor's carbon has no sink in the model's main runs, so any that stays shuts the face, and limits the growth by assumption. A lack of deposition by the precursor alone, or a window's upper end, is therefore no sign that it's stable. In the other limit, if its carbon can also become graphite with no barrier, which may be too easy, the precursor alone first goes on depositing at 300 °C in rev-vdW-DF2. Only bare C atoms and chains become graphite, so any other fragments can jam the face, and delay that by over 100 K.", "rev-vdW-DF2": 323.0, "r²SCAN+rVV10": 323.0, "optB88-vdW": 323.0, "RPBE": 323.0}, {"member": "Ti(N(CH3)2)4", "note": "None up to 923 K in RPBE. Perhaps lower in rev-vdW-DF2, r²SCAN+rVV10 and optB88-vdW. The precursor's carbon has no sink in the model's main runs, so any that stays shuts the face, and limits the growth by assumption. A lack of deposition by the precursor alone, or a window's upper end, is therefore no sign that it's stable. In the other limit, if its carbon can also become graphite with no barrier, which may be too easy, the precursor alone still stops up to 650 °C in rev-vdW-DF2. Other residues, or fragments that don't reach bare C, can still shut the face, so that is no sign of stability either.", "rev-vdW-DF2": 323.0, "r²SCAN+rVV10": 323.0, "optB88-vdW": 323.0}, {"member": "TiCpCl3", "note": "Perhaps lower in rev-vdW-DF2, r²SCAN+rVV10, optB88-vdW and RPBE. The precursor's carbon has no sink in the model's main runs, so any that stays shuts the face, and limits the growth by assumption. A lack of deposition by the precursor alone, or a window's upper end, is therefore no sign that it's stable. In the other limit, if its carbon can also become graphite with no barrier, which may be too easy, the precursor alone still stops up to 650 °C in rev-vdW-DF2. Other residues, or fragments that don't reach bare C, can still shut the face, so that is no sign of stability either.", "rev-vdW-DF2": 323.0, "r²SCAN+rVV10": 323.0, "optB88-vdW": 323.0, "RPBE": 323.0}], "agreement": {"margin": 25.0, "all methods but RPBE": {"on_each_member's_sign": {"agree": 7, "disagree": 0}, "on_each_pair's_order": {"agree": 0, "disagree": 0, "too_close_to_tell": 21}}, "all methods": {"on_each_member's_sign": {"agree": 7, "disagree": 0}, "on_each_pair's_order": {"agree": 0, "disagree": 0, "too_close_to_tell": 21}}, "r²SCAN+rVV10 against rev-vdW-DF2": {"on_each_member's_sign": {"agree": 7, "disagree": 0}, "on_each_pair's_order": {"agree": 0, "disagree": 0, "too_close_to_tell": 21}, "mean_difference": 0.0, "mean_absolute_difference_as_percent_of_the_mean_size": 0.0, "mean_absolute_difference_in_changes_between_members_as_percent_of_their_mean_size": null}, "optB88-vdW against rev-vdW-DF2": {"on_each_member's_sign": {"agree": 7, "disagree": 0}, "on_each_pair's_order": {"agree": 0, "disagree": 0, "too_close_to_tell": 21}, "mean_difference": 0.0, "mean_absolute_difference_as_percent_of_the_mean_size": 0.0, "mean_absolute_difference_in_changes_between_members_as_percent_of_their_mean_size": null}, "RPBE against rev-vdW-DF2": {"on_each_member's_sign": {"agree": 4, "disagree": 0}, "on_each_pair's_order": {"agree": 0, "disagree": 0, "too_close_to_tell": 6}, "mean_difference": 0.0, "mean_absolute_difference_as_percent_of_the_mean_size": 0.0, "mean_absolute_difference_in_changes_between_members_as_percent_of_their_mean_size": null}}}, {"quantity": "the lowest temperature at which the precursor by itself goes on depositing if its carbon can also become graphite with no barrier, in K", "methods_and_checks": ["Our own mean-field simulations of thermal ALD on one face of the film, every 25 °C from 50 to 650 °C, with rate constants from plane-wave DFT: rev-vdW-DF2's structures and vibrations, and each functional's single points. Doses are 10 Pa of the precursor for 2 s and 100 Pa of each co-reactant for 10 s. optB88-vdW is close kin to rev-vdW-DF2, and RPBE has no dispersion, which can give a molecule a false barrier to landing. The model has only the film's own surface and buries free carbon only where a quantity says so, so it can miss the decomposition that ends a real window. It assumes that by-products never return, so that an uphill cycle can run, that a dose of Si or B limits itself, and that just one layer of a compound film can react in a cycle, and mixes freely. It also assumes that H and a co-reactant's own species don't crowd the precursor's, though in DFT's layers they do. Many windows rest on that, so a note gives rev-vdW-DF2's value with shared crowding where it differs. Each cycle has its own list of steps, whose choice can change a carbon-bearing precursor's growth hundreds of times, and decide whether there is any. A full layer can jam, since a step's products need their whole size in it, which can give a false lack of growth. Growth can be very sensitive to those sizes: making one residue 7% smaller cut one cycle's a hundredfold, and giving fragments that differ only in H their own sizes, in place of one, moved some onsets by over 200 K, in several functionals alike. Growth counts as the film's where it's near its composition, the precursor doesn't go on depositing with its residues, and no one foreign solid stays favoured, with over one atom a nm² of its foreign elements on the face, through all the doses (in unlimited growth, the precursor's) of the last cycle, or of most of the last ones where they swing. One usually is after some dose, so a real film may be impure. Growth doesn't count as self-limited where a longer dose of the precursor, or of a co-reactant with Al or Zn, was found to raise the deposit steeply, to several layers. All four functionals put every checked deposition from a halide, a carbonyl or RuO4 too far uphill, by about half of its enthalpy's mean size, so a lack of growth, or etching, may be false even where they agree. This model missed our pass mark against published processes (70% of each outcome right, and temperatures within 50 K, better than guessing their median and 75% in order). So did an earlier version, whose cases guided its changes. It ran at its own doses, on flat faces, and is fitted to no case, but wasn't built blind to any. Growth counted, self-limited or not, at any temperature that the paper tried, unless one foreign solid stayed favoured. The figures are rev-vdW-DF2's. Its new cases are too few for a pass. Of 6 processes that grew the metal, it grew it in 3, but all of those are just old cases with one more dose. In 6 that grew an oxide or a nitride, it grew no metal, but nothing else either. For 7 precursors, its temperatures of decomposition were a mean 219 K from the published ones (42% of the absolute temperature; +162 K with its sign), or 120 K (23%; +40 K) if their carbon can become graphite, against 85 K for guessing their median. Many of the published ones are only upper bounds, and one is disputed. On the old cases, which are no test of the changes, it grew the metal in 19 of the 24 that did (RPBE in 4, and rev-vdW-DF2 in 2 if every adsorbate crowds every other), and wrongly in 3 of the 11 that didn't. It was off by 78 K (16%; +58 K) in 18 lowest reported temperatures of growth, against 47 K for guessing, and by 267 K (50%; +255 K) in 8 of decomposition, or 126 K (24%; +37 K) with graphite, against 86 K. Temperatures outside 50 to 650 °C count as those ends, and without graphite 9 of the 15 precursors didn't decompose below 650 °C. Most of the processes that grew the metal burn the ligands of Ru, Rh or Ir, and none confirms the model's growth from a chloride, or of a silicide or an aluminide. The model also missed our pass mark on published processes for Co, Cu, Ni, Pt, W and four nitrides, with no silicide or aluminide among them. They were listed beforehand, but the model was then changed after runs on closely related cycles, and a few weren't calculated. In rev-vdW-DF2 it grew the metal in 13 of 15 that did (7 if every adsorbate crowds every other, and 4 in RPBE), though two of those were only a Cu precursor's own decomposition. The count stayed at 13 until more of nitrogen's steps were added, which made it 14, but that came after these results had been seen, so the gain is no test. It grew the metal in just 2 of 12 more that had been set aside as poorer tests. It grew a conducting nitride in 2 of 10 that did, and only from 450 °C. Of 28 that gave an oxide, another nitride or nothing, it wrongly grew the conductor in 11 (4 with that crowding), and nothing in 14. With O₂ or O₃ as the only co-reactant, all 12 processes of Co, Cu, Ni and W really gave oxides, but it gave the metal in 7. It was off by a mean 122 K (23% of the absolute temperature; +89 K with its sign) in 11 lowest reported temperatures of growth, most of all on the nitrides, against 79 K for guessing their median. In 11 temperatures of decomposition, many only bounds and none on Cu or Ni, it was off by 264 K (51%; +264 K), or 135 K (26%; +84 K) with graphite, against 66 K. Those figures count as 650 °C the 2 that didn't grow below that, and the 7 that didn't decompose (1 with graphite)."], "members": [{"member": "Ti(C6H6)2", "note": "No temperature can be given in rev-vdW-DF2, r²SCAN+rVV10 and optB88-vdW. With shared crowding, 523 K. Any metal from the precursor by itself grows at this compound face's rates, though it would soon cover the face, so such growth may be false. The precursor's carbon has no sink in the model's main runs, so any that stays shuts the face, and limits the growth by assumption. A lack of deposition by the precursor alone, or a window's upper end, is therefore no sign that it's stable. In the other limit, if its carbon can also become graphite with no barrier, which may be too easy, the precursor alone still stops up to 650 °C in rev-vdW-DF2. Other residues, or fragments that don't reach bare C, can still shut the face, so that is no sign of stability either.", "RPBE": 398.0}, {"member": "Ti(CH3)2Cp2", "note": "No temperature can be given in rev-vdW-DF2, r²SCAN+rVV10, optB88-vdW and RPBE. The precursor's carbon has no sink in the model's main runs, so any that stays shuts the face, and limits the growth by assumption. A lack of deposition by the precursor alone, or a window's upper end, is therefore no sign that it's stable. In the other limit, if its carbon can also become graphite with no barrier, which may be too easy, the precursor alone still stops up to 650 °C in rev-vdW-DF2. Other residues, or fragments that don't reach bare C, can still shut the face, so that is no sign of stability either."}, {"member": "Ti(CH3)Cl3", "note": "With shared crowding, 548 K. Any metal from the precursor by itself grows at this compound face's rates, though it would soon cover the face, so such growth may be false. The precursor's carbon has no sink in the model's main runs, so any that stays shuts the face, and limits the growth by assumption. A lack of deposition by the precursor alone, or a window's upper end, is therefore no sign that it's stable. In the other limit, if its carbon can also become graphite with no barrier, which may be too easy, the precursor alone first goes on depositing at 425 °C in rev-vdW-DF2. Only bare C atoms and chains become graphite, so any other fragments can jam the face, and delay that by over 100 K. TiCl3 leaves as fast as its vapour pressure in the model allows at 200 °C in r²SCAN+rVV10. That rate is an upper bound, and the pressure can be several powers of ten off, so any etching, onset or end of growth there is unsure. Near or below the simulated amounts of C*, DFT's layers rebuild the face or react, so their saturation is unsure, and a real face may go on reacting.", "rev-vdW-DF2": 698.0, "r²SCAN+rVV10": 723.0, "optB88-vdW": 648.0, "RPBE": 598.0}, {"member": "Ti(CH3CH(CH3)O)4", "note": "No temperature can be given in rev-vdW-DF2, r²SCAN+rVV10, optB88-vdW and RPBE. The precursor's carbon has no sink in the model's main runs, so any that stays shuts the face, and limits the growth by assumption. A lack of deposition by the precursor alone, or a window's upper end, is therefore no sign that it's stable. In the other limit, if its carbon can also become graphite with no barrier, which may be too easy, the precursor alone still stops up to 650 °C in rev-vdW-DF2. Other residues, or fragments that don't reach bare C, can still shut the face, so that is no sign of stability either."}, {"member": "Ti(N(CH3)2)2Cl2", "note": "With shared crowding, 598 K. Any metal from the precursor by itself grows at this compound face's rates, though it would soon cover the face, so such growth may be false. The precursor's carbon has no sink in the model's main runs, so any that stays shuts the face, and limits the growth by assumption. A lack of deposition by the precursor alone, or a window's upper end, is therefore no sign that it's stable. In the other limit, if its carbon can also become graphite with no barrier, which may be too easy, the precursor alone first goes on depositing at 300 °C in rev-vdW-DF2. Only bare C atoms and chains become graphite, so any other fragments can jam the face, and delay that by over 100 K.", "rev-vdW-DF2": 573.0, "r²SCAN+rVV10": 623.0, "optB88-vdW": 598.0, "RPBE": 673.0}, {"member": "Ti(N(CH3)2)4", "note": "No temperature can be given in rev-vdW-DF2, r²SCAN+rVV10, optB88-vdW and RPBE. The precursor's carbon has no sink in the model's main runs, so any that stays shuts the face, and limits the growth by assumption. A lack of deposition by the precursor alone, or a window's upper end, is therefore no sign that it's stable. In the other limit, if its carbon can also become graphite with no barrier, which may be too easy, the precursor alone still stops up to 650 °C in rev-vdW-DF2. Other residues, or fragments that don't reach bare C, can still shut the face, so that is no sign of stability either."}, {"member": "TiCpCl3", "note": "No temperature can be given in rev-vdW-DF2, r²SCAN+rVV10, optB88-vdW and RPBE. The precursor's carbon has no sink in the model's main runs, so any that stays shuts the face, and limits the growth by assumption. A lack of deposition by the precursor alone, or a window's upper end, is therefore no sign that it's stable. In the other limit, if its carbon can also become graphite with no barrier, which may be too easy, the precursor alone still stops up to 650 °C in rev-vdW-DF2. Other residues, or fragments that don't reach bare C, can still shut the face, so that is no sign of stability either."}], "agreement": {"margin": 25.0, "all methods but RPBE": {"on_each_member's_sign": {"agree": 2, "disagree": 0}, "on_each_pair's_order": {"agree": 1, "disagree": 0}}, "all methods": {"on_each_member's_sign": {"agree": 2, "disagree": 0}, "on_each_pair's_order": {"agree": 0, "disagree": 1}}, "r²SCAN+rVV10 against rev-vdW-DF2": {"on_each_member's_sign": {"agree": 2, "disagree": 0}, "on_each_pair's_order": {"agree": 1, "disagree": 0}, "mean_difference": 37.5, "mean_absolute_difference_as_percent_of_the_mean_size": 5.9, "mean_absolute_difference_in_changes_between_members_as_percent_of_their_mean_size": 20.0}, "optB88-vdW against rev-vdW-DF2": {"on_each_member's_sign": {"agree": 2, "disagree": 0}, "on_each_pair's_order": {"agree": 1, "disagree": 0}, "mean_difference": -12.5, "mean_absolute_difference_as_percent_of_the_mean_size": 5.9, "mean_absolute_difference_in_changes_between_members_as_percent_of_their_mean_size": 60.0}, "RPBE against rev-vdW-DF2": {"on_each_member's_sign": {"agree": 2, "disagree": 0}, "on_each_pair's_order": {"agree": 0, "disagree": 1}, "mean_difference": 0.0, "mean_absolute_difference_as_percent_of_the_mean_size": 15.7, "mean_absolute_difference_in_changes_between_members_as_percent_of_their_mean_size": 160.0}}}, {"quantity": "the width of the film's window of self-limited growth up to 400 °C, in K (25 for each temperature in it)", "methods_and_checks": ["Our own mean-field simulations of thermal ALD on one face of the film, every 25 °C from 50 to 650 °C, with rate constants from plane-wave DFT: rev-vdW-DF2's structures and vibrations, and each functional's single points. Doses are 10 Pa of the precursor for 2 s and 100 Pa of each co-reactant for 10 s. optB88-vdW is close kin to rev-vdW-DF2, and RPBE has no dispersion, which can give a molecule a false barrier to landing. The model has only the film's own surface and buries free carbon only where a quantity says so, so it can miss the decomposition that ends a real window. It assumes that by-products never return, so that an uphill cycle can run, that a dose of Si or B limits itself, and that just one layer of a compound film can react in a cycle, and mixes freely. It also assumes that H and a co-reactant's own species don't crowd the precursor's, though in DFT's layers they do. Many windows rest on that, so a note gives rev-vdW-DF2's value with shared crowding where it differs. Each cycle has its own list of steps, whose choice can change a carbon-bearing precursor's growth hundreds of times, and decide whether there is any. A full layer can jam, since a step's products need their whole size in it, which can give a false lack of growth. Growth can be very sensitive to those sizes: making one residue 7% smaller cut one cycle's a hundredfold, and giving fragments that differ only in H their own sizes, in place of one, moved some onsets by over 200 K, in several functionals alike. Growth counts as the film's where it's near its composition, the precursor doesn't go on depositing with its residues, and no one foreign solid stays favoured, with over one atom a nm² of its foreign elements on the face, through all the doses (in unlimited growth, the precursor's) of the last cycle, or of most of the last ones where they swing. One usually is after some dose, so a real film may be impure. Growth doesn't count as self-limited where a longer dose of the precursor, or of a co-reactant with Al or Zn, was found to raise the deposit steeply, to several layers. All four functionals put every checked deposition from a halide, a carbonyl or RuO4 too far uphill, by about half of its enthalpy's mean size, so a lack of growth, or etching, may be false even where they agree. This model missed our pass mark against published processes (70% of each outcome right, and temperatures within 50 K, better than guessing their median and 75% in order). So did an earlier version, whose cases guided its changes. It ran at its own doses, on flat faces, and is fitted to no case, but wasn't built blind to any. Growth counted, self-limited or not, at any temperature that the paper tried, unless one foreign solid stayed favoured. The figures are rev-vdW-DF2's. Its new cases are too few for a pass. Of 6 processes that grew the metal, it grew it in 3, but all of those are just old cases with one more dose. In 6 that grew an oxide or a nitride, it grew no metal, but nothing else either. For 7 precursors, its temperatures of decomposition were a mean 219 K from the published ones (42% of the absolute temperature; +162 K with its sign), or 120 K (23%; +40 K) if their carbon can become graphite, against 85 K for guessing their median. Many of the published ones are only upper bounds, and one is disputed. On the old cases, which are no test of the changes, it grew the metal in 19 of the 24 that did (RPBE in 4, and rev-vdW-DF2 in 2 if every adsorbate crowds every other), and wrongly in 3 of the 11 that didn't. It was off by 78 K (16%; +58 K) in 18 lowest reported temperatures of growth, against 47 K for guessing, and by 267 K (50%; +255 K) in 8 of decomposition, or 126 K (24%; +37 K) with graphite, against 86 K. Temperatures outside 50 to 650 °C count as those ends, and without graphite 9 of the 15 precursors didn't decompose below 650 °C. Most of the processes that grew the metal burn the ligands of Ru, Rh or Ir, and none confirms the model's growth from a chloride, or of a silicide or an aluminide. The model also missed our pass mark on published processes for Co, Cu, Ni, Pt, W and four nitrides, with no silicide or aluminide among them. They were listed beforehand, but the model was then changed after runs on closely related cycles, and a few weren't calculated. In rev-vdW-DF2 it grew the metal in 13 of 15 that did (7 if every adsorbate crowds every other, and 4 in RPBE), though two of those were only a Cu precursor's own decomposition. The count stayed at 13 until more of nitrogen's steps were added, which made it 14, but that came after these results had been seen, so the gain is no test. It grew the metal in just 2 of 12 more that had been set aside as poorer tests. It grew a conducting nitride in 2 of 10 that did, and only from 450 °C. Of 28 that gave an oxide, another nitride or nothing, it wrongly grew the conductor in 11 (4 with that crowding), and nothing in 14. With O₂ or O₃ as the only co-reactant, all 12 processes of Co, Cu, Ni and W really gave oxides, but it gave the metal in 7. It was off by a mean 122 K (23% of the absolute temperature; +89 K with its sign) in 11 lowest reported temperatures of growth, most of all on the nitrides, against 79 K for guessing their median. In 11 temperatures of decomposition, many only bounds and none on Cu or Ni, it was off by 264 K (51%; +264 K), or 135 K (26%; +84 K) with graphite, against 66 K. Those figures count as 650 °C the 2 that didn't grow below that, and the 7 that didn't decompose (1 with graphite)."], "members": [{"member": "Ti(C6H6)2", "note": "Any metal from the precursor by itself grows at this compound face's rates, though it would soon cover the face, so such growth may be false. The precursor's carbon has no sink in the model's main runs, so any that stays shuts the face, and limits the growth by assumption. A lack of deposition by the precursor alone, or a window's upper end, is therefore no sign that it's stable. In the other limit, if its carbon can also become graphite with no barrier, which may be too easy, the precursor alone still stops up to 650 °C in rev-vdW-DF2. Other residues, or fragments that don't reach bare C, can still shut the face, so that is no sign of stability either. ", "rev-vdW-DF2": 0.0, "r²SCAN+rVV10": 0.0, "optB88-vdW": 0.0, "RPBE": 0.0}, {"member": "Ti(CH3)2Cp2", "note": "The precursor's carbon has no sink in the model's main runs, so any that stays shuts the face, and limits the growth by assumption. A lack of deposition by the precursor alone, or a window's upper end, is therefore no sign that it's stable. In the other limit, if its carbon can also become graphite with no barrier, which may be too easy, the precursor alone still stops up to 650 °C in rev-vdW-DF2. Other residues, or fragments that don't reach bare C, can still shut the face, so that is no sign of stability either.", "rev-vdW-DF2": 0.0, "r²SCAN+rVV10": 0.0, "optB88-vdW": 0.0, "RPBE": 0.0}, {"member": "Ti(CH3)Cl3", "note": "Any metal from the precursor by itself grows at this compound face's rates, though it would soon cover the face, so such growth may be false. The precursor's carbon has no sink in the model's main runs, so any that stays shuts the face, and limits the growth by assumption. A lack of deposition by the precursor alone, or a window's upper end, is therefore no sign that it's stable. In the other limit, if its carbon can also become graphite with no barrier, which may be too easy, the precursor alone first goes on depositing at 425 °C in rev-vdW-DF2. Only bare C atoms and chains become graphite, so any other fragments can jam the face, and delay that by over 100 K. TiCl3 leaves as fast as its vapour pressure in the model allows at 200 °C in r²SCAN+rVV10. That rate is an upper bound, and the pressure can be several powers of ten off, so any etching, onset or end of growth there is unsure. Near or below the simulated amounts of C*, DFT's layers rebuild the face or react, so their saturation is unsure, and a real face may go on reacting.", "rev-vdW-DF2": 0.0, "r²SCAN+rVV10": 0.0, "optB88-vdW": 0.0, "RPBE": 0.0}, {"member": "Ti(CH3CH(CH3)O)4", "note": "The precursor's carbon has no sink in the model's main runs, so any that stays shuts the face, and limits the growth by assumption. A lack of deposition by the precursor alone, or a window's upper end, is therefore no sign that it's stable. In the other limit, if its carbon can also become graphite with no barrier, which may be too easy, the precursor alone still stops up to 650 °C in rev-vdW-DF2. Other residues, or fragments that don't reach bare C, can still shut the face, so that is no sign of stability either.", "rev-vdW-DF2": 0.0, "r²SCAN+rVV10": 0.0, "optB88-vdW": 0.0, "RPBE": 0.0}, {"member": "Ti(N(CH3)2)2Cl2", "note": "Any metal from the precursor by itself grows at this compound face's rates, though it would soon cover the face, so such growth may be false. The precursor's carbon has no sink in the model's main runs, so any that stays shuts the face, and limits the growth by assumption. A lack of deposition by the precursor alone, or a window's upper end, is therefore no sign that it's stable. In the other limit, if its carbon can also become graphite with no barrier, which may be too easy, the precursor alone first goes on depositing at 300 °C in rev-vdW-DF2. Only bare C atoms and chains become graphite, so any other fragments can jam the face, and delay that by over 100 K. At 150 °C in RPBE the cycles don't settle, but swing, and their mean is given. Such swings need the model's uniform layer, and may not be real.", "rev-vdW-DF2": 0.0, "r²SCAN+rVV10": 0.0, "optB88-vdW": 0.0, "RPBE": 0.0}, {"member": "Ti(N(CH3)2)4", "note": "The precursor's carbon has no sink in the model's main runs, so any that stays shuts the face, and limits the growth by assumption. A lack of deposition by the precursor alone, or a window's upper end, is therefore no sign that it's stable. In the other limit, if its carbon can also become graphite with no barrier, which may be too easy, the precursor alone still stops up to 650 °C in rev-vdW-DF2. Other residues, or fragments that don't reach bare C, can still shut the face, so that is no sign of stability either.", "rev-vdW-DF2": 0.0, "r²SCAN+rVV10": 0.0, "optB88-vdW": 0.0, "RPBE": 0.0}, {"member": "TiCl4", "note": "TiCl3 leaves as fast as its vapour pressure in the model allows at 200 to 225 °C in r²SCAN+rVV10. That rate is an upper bound, and the pressure can be several powers of ten off, so any etching, onset or end of growth there is unsure. Up to 400 °C the film is etched as TiCl3 in only some functionals (325 to 400 °C in RPBE), so that may be their error.", "rev-vdW-DF2": 0.0, "r²SCAN+rVV10": 0.0, "optB88-vdW": 0.0, "RPBE": 0.0}, {"member": "TiCpCl3", "note": "The precursor's carbon has no sink in the model's main runs, so any that stays shuts the face, and limits the growth by assumption. A lack of deposition by the precursor alone, or a window's upper end, is therefore no sign that it's stable. In the other limit, if its carbon can also become graphite with no barrier, which may be too easy, the precursor alone still stops up to 650 °C in rev-vdW-DF2. Other residues, or fragments that don't reach bare C, can still shut the face, so that is no sign of stability either.", "rev-vdW-DF2": 0.0, "r²SCAN+rVV10": 0.0, "optB88-vdW": 0.0, "RPBE": 0.0}, {"member": "TiF4", "note": "TiF3 leaves as fast as its vapour pressure in the model allows at 375 to 500 °C in r²SCAN+rVV10; 325 to 400 °C in optB88-vdW. That rate is an upper bound, and the pressure can be several powers of ten off, so any etching, onset or end of growth there is unsure. In rev-vdW-DF2 at 375 to 400 °C a dose converts or removes nearly all of the main solid in the one layer within reach, so with a deeper reach it might go on.", "rev-vdW-DF2": 0.0, "r²SCAN+rVV10": 0.0, "optB88-vdW": 0.0, "RPBE": 0.0}, {"member": "TiI4", "note": "TiI3 (which is assumed to be as volatile as TiBr3) leaves as fast as its vapour pressure in the model allows at 200 °C in optB88-vdW. That rate is an upper bound, and the pressure can be several powers of ten off, so any etching, onset or end of growth there is unsure. Up to 400 °C the film is etched as TiI3 (which is assumed to be as volatile as TiBr3) in only some functionals (400 °C in RPBE), so that may be their error.", "rev-vdW-DF2": 0.0, "r²SCAN+rVV10": 0.0, "optB88-vdW": 0.0, "RPBE": 0.0}], "agreement": {"margin": 25.0, "all methods but RPBE": {"on_each_member's_sign": {"agree": 0, "disagree": 0, "too_close_to_tell": 10}, "on_each_pair's_order": {"agree": 0, "disagree": 0, "too_close_to_tell": 45}}, "all methods": {"on_each_member's_sign": {"agree": 0, "disagree": 0, "too_close_to_tell": 10}, "on_each_pair's_order": {"agree": 0, "disagree": 0, "too_close_to_tell": 45}}, "r²SCAN+rVV10 against rev-vdW-DF2": {"on_each_member's_sign": {"agree": 0, "disagree": 0, "too_close_to_tell": 10}, "on_each_pair's_order": {"agree": 0, "disagree": 0, "too_close_to_tell": 45}, "mean_difference": 0.0, "mean_absolute_difference_as_percent_of_the_mean_size": null, "mean_absolute_difference_in_changes_between_members_as_percent_of_their_mean_size": null}, "optB88-vdW against rev-vdW-DF2": {"on_each_member's_sign": {"agree": 0, "disagree": 0, "too_close_to_tell": 10}, "on_each_pair's_order": {"agree": 0, "disagree": 0, "too_close_to_tell": 45}, "mean_difference": 0.0, "mean_absolute_difference_as_percent_of_the_mean_size": null, "mean_absolute_difference_in_changes_between_members_as_percent_of_their_mean_size": null}, "RPBE against rev-vdW-DF2": {"on_each_member's_sign": {"agree": 0, "disagree": 0, "too_close_to_tell": 10}, "on_each_pair's_order": {"agree": 0, "disagree": 0, "too_close_to_tell": 45}, "mean_difference": 0.0, "mean_absolute_difference_as_percent_of_the_mean_size": null, "mean_absolute_difference_in_changes_between_members_as_percent_of_their_mean_size": null}}}]}